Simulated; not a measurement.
{"film": "amorphous In–Ga oxide (In:Ga = 3:1)", "defect": "one H in an oxygen vacancy", "series": "Single H atoms in oxygen vacancies in amorphous In–Ga oxide (In:Ga = 3:1), from site to site", "method": "Plane-wave PAW DFT in our DFT code, at the one k-point (¼, ¼, ¼) and at the film's own fixed lattice. r²SCAN found the structures, with the middle of a smooth cutoff at 330 eV in the searches and then at 540 eV. HSE06, DD-PBE0 and HISS are single points at those structures, at 510 eV. DD-PBE0 has 1/ε∞ = 0.255 of exact exchange, by the film's calculated ε∞, and HISS is a double range-separated hybrid. An even number of electrons was relaxed without spin, and then tested for a lower magnetic state in r²SCAN, but in the hybrids only at saddles with a narrow gap. \"HSE06, relaxed\" is no single point, but has each structure converged again in HSE06. At each charge DFT relaxed starting structures about the site, and for a full shell that stayed there a learned potential proposed more. The lowest form at the site was taken, which needn't be the lowest in the cell. Where hops were searched, it then settled, step by step, into any lower minimum that it reaches with its electrons kept, either over less than 0.2 eV or, if that minimum is no hop away, by a way no higher than its lowest hop. Values are for the settled form unless they say otherwise. Only forms with the H on metal were searched, and a hydroxyl beside trapped electrons may lie lower. Further electrons count as the defect's if a metal within 4.2 Å of the H has a good share of them, so their trap may be a new bond beside it. Some starts at −1 moved metals or an O by 1 to 3 Å to make room for one, and how fast such a form arises is unknown. The learned potential followed up only the first round of those starts, and only where that gave a new or lower form. A hop moves an O or H by over 1.5 Å to another site, or changes what an H is bonded to. It keeps any trapped electrons at every minimum and saddle on its way, and in r²SCAN has a barrier back of at least 0.15 eV. Its barrier is r²SCAN's highest saddle over the start, with no zero-point energy or correction for images. Where it has several, those within 0.1 eV of that one were tested too, and some lower ones, as where its prefactor is large. Its rate adds the waiting time over any of them that lengthens the wait by a quarter or more in some method. An untested one may still be the slowest. A rate is along that one way, and counts no time in any minimum but the start. A hop's end may fall further. A single hop may be undone, so these aren't the activation energies of diffusion. Climbing-image nudged elastic bands (NEBs) ran towards the likeliest neighbouring minima. A saddle was sought at each hump, and any that converged was relaxed down both sides, until saddles, or NEBs with no hump, joined the two ends, or a few rounds had run. The lowest hops found are given, with each sort of end in turn. Rates are from harmonic transition-state theory with quantum modes and no thermal expansion, times Skodje and Truhlar's tunnelling factor for a parabolic barrier. A prefactor is one saddle's rate divided by exp(−barrier/kT), so it includes the zero-point energy, which the barrier leaves out. Every method's rate has r²SCAN's prefactor, in which any other mode within 15 cm⁻¹ of zero counts as 15. The modes are the whole cell's, at the lower cutoff. Structures and charges are r²SCAN's. In, Ga and Zn count as bonded to O within 2.65, 2.35 and 2.5 Å, and to H within 2.45, 2.2 and 2.25. A bond to O is broken or made if it passes that by 0.15 Å on both sides. Coordinates are in Å from the O, the vacant site, the H or the middle of two H.", "film's_making": "The film is modelled by 8 cubic, periodic and stoichiometric cells of 180 atoms, with no surface and no hydrogen of their own. A learned potential cooled each from a melt, at 10 K/ps from 1,900 to 700 K, at no pressure. r²SCAN relaxed the cells to zero pressure, though a cube keeps a shear stress of about 1 GPa, and aged them: it put a vacancy (neutral, and +2) or a proton at each O, or a hydride beside each metal atom, relaxed, undid that and relaxed again, and kept any form that was over 0.04 eV lower with no O–O or metal–metal bond. A wider search can still find lower ones. A sputtered or ALD film isn't made so, and its structure may differ.", "known_errors": "At 34 sites r²SCAN's search was repeated with twice the effort and another seed. Of their 50 lowest barriers, 37 stayed within 0.05 eV. The rest moved by a median of 24%, and three several-fold, mostly as the defect began in another form. At the full cutoff and with opposite finite differences, 12 hops' r²SCAN prefactors moved by 0.08 of a decade (root mean square; 20%), but the harmonic approximation itself wasn't tested. Converged again in cells eight times as large, in r²SCAN at the lower cutoff, 61 barriers moved by 0.10 eV (root mean square; 12% of their mean), and most where the defect rearranges the film widely. Nine more had saddles whose filled level lay over r²SCAN's conduction edge or within 0.3 eV of it, and at least four of those ionised. Even with their electrons kept at the defect, the nine fell by 25% on average (17% in HSE06 at those structures), and two by over 75%. At the same structures, 31 r²SCAN barriers differed in VASP by 0.05 eV (root mean square; 6%). Against the RPA at the same structures, 36 barriers of defects with H were on average 12% lower in r²SCAN, and 7 to 8% in HSE06 and DD-PBE0, while HISS's scattered by 12%. For 24 of bare vacancies, the root mean square difference was 5% in HSE06 and DD-PBE0, 10% in r²SCAN and 14% in HISS.", "lab_check": "We found no measured barrier or rate that is known to be this defect's, so these values are unchecked. Models of films' anneals and transistors' drift that were built on like calculations have missed their tests against measurements.", "cell": {"atoms": "In54 Ga18 O108", "side_Å": 13.36, "film's_density_g/cm³": 6.51}, "site": "cell 2, site 136 (In3Ga), an O that was chosen at random, apart from its cell's others", "charges": [{"charge": "+1", "start": {"vacant_O_site_in_the_perfect_film": {"its_metals_(and_how_many_O_each_has)": "Ga at 1.86 Å (4 O), In at 2.17 Å (5 O), In at 2.21 Å (6 O), In at 2.27 Å (6 O)", "Bader_charge_e": -1.31, "electron's_potential_energy_over_the_mean_at_O_eV": -0.63}, "hydrogen_is": "H on metal", "hydrogen": [{"nearest_O_Å": 2.695, "its_metals": "In at 1.96 Å (5 O), In at 2.05 Å (5 O), In at 2.25 Å (5 O)", "Bader_charge_e": -0.48}]}, "search": "36 relaxations at neighbouring places, 28 NEBs and 42 saddles", "ionising": "It can give electrons to the conduction band, as it becomes a hydroxyl. In r²SCAN the lowest such way found has its top 1.54 eV over the start. That is only an upper bound, and has no rate, since the band lies well over its true edge at this k-point.", "hops": [{"hop": "from H on metal to a hydroxyl", "saddles_on_the_way": 4, "H_moves_Å": [2.79], "film's_change": {"furthest_move": "In by 1.38 Å", "move_over_0.5_Å": "4 In, 2 Ga and 4 O", "bonds_broken": "8 In–O and 1 Ga–O", "bonds_made": "6 In–O and 1 Ga–O"}, "saddle": {"its_unstable_mode_moves_most": "H", "hydrogen": [{"nearest_O_Å": 1.346, "next_O_Å": 2.71, "between_those_O_Å": 3.56, "nearest_O's_metals": "In at 2.04 Å (5 O), In at 2.20 Å (5 O), In at 2.65 Å (6 O)", "its_metals": "Ga at 1.78 Å (3 O), In at 2.30 Å (5 O)", "Bader_charge_e": 0.03}], "atoms_within_3.5_Å_of_the_moving_H_xyz": "H 0.00 0.00 0.00; O 0.59 -0.78 0.93; Ga -0.24 0.89 -1.52; In 0.36 1.15 1.96; In -0.92 -2.14 1.07; O 0.67 -0.35 -2.60; In 2.31 -1.16 -1.40; O -1.69 -2.32 -0.88; O 2.31 1.48 1.23; O 0.85 2.39 -1.73; O -1.47 0.79 2.88; O -1.87 1.69 -2.31; In -0.47 -2.19 -2.68; O 1.13 -2.94 -1.52", "imaginary_wavenumber_cm⁻¹": 1244}, "end": {"hydrogen_is": "a hydroxyl", "hydrogen": [{"nearest_O_Å": 1.009, "next_O_Å": 1.65, "between_those_O_Å": 2.66, "nearest_O's_metals": "In at 2.11 Å (5 O), In at 2.40 Å (6 O), In at 2.49 Å (6 O)", "Bader_charge_e": 0.61}], "trapped_electrons": {"of_the_highest_filled_level": "In with 4 O has 17% (and gains 0.68 e), Ga with 3 O has 16% (and gains 0.54 e)", "closest_of_those_metals": "In–Ga at 2.74 Å, against 3.67 in the perfect film"}}, "end_over_the_start_eV": {"r²SCAN": 0.04, "HSE06": 0.09, "DD-PBE0": 0.11, "HISS": 0.38, "HSE06, relaxed": 0.13}, "barrier_eV": {"r²SCAN": 1.14, "HSE06": 1.24, "DD-PBE0": 1.26, "HISS": 1.46, "HSE06, relaxed": 1.27}, "barrier's_range_across_methods": {"eV": 0.33, "percent_of_their_mean": 26}, "zero-point_change_eV": -0.05, "rates": {"100 °C": {"prefactor_THz": 370.0, "log10_of_the_rate_per_second": {"r²SCAN": -0.8, "HSE06": -2.2, "DD-PBE0": -2.5, "HISS": -5.2, "HSE06, relaxed": -2.6}, "range_in_decades": 4.4, "H's_rate_over_D's": 3.2}, "250 °C": {"prefactor_THz": 140.0, "log10_of_the_rate_per_second": {"r²SCAN": 3.2, "HSE06": 2.2, "DD-PBE0": 2.0, "HISS": 0.1, "HSE06, relaxed": 1.9}, "range_in_decades": 3.1, "H's_rate_over_D's": 2.0}, "400 °C": {"prefactor_THz": 100.0, "log10_of_the_rate_per_second": {"r²SCAN": 5.5, "HSE06": 4.7, "DD-PBE0": 4.6, "HISS": 3.1, "HSE06, relaxed": 4.5}, "range_in_decades": 2.4, "H's_rate_over_D's": 1.7}}}, {"hop": "from H on metal to a hydroxyl", "saddles_on_the_way": 1, "H_moves_Å": [1.87], "film's_change": {"furthest_move": "O by 0.24 Å"}, "saddle": {"its_unstable_mode_moves_most": "H", "hydrogen": [{"nearest_O_Å": 1.416, "next_O_Å": 2.41, "between_those_O_Å": 2.69, "nearest_O's_metals": "Ga at 1.97 Å (5 O), Ga at 2.04 Å (5 O), In at 2.14 Å (5 O)", "its_metals": "In at 2.03 Å (5 O), In at 2.30 Å (5 O), In at 2.43 Å (5 O)", "Bader_charge_e": -0.05}], "atoms_within_3.5_Å_of_the_moving_H_xyz": "H 0.00 0.00 0.00; O -1.02 0.92 0.35; In 1.79 -0.43 0.86; In -1.52 0.42 -1.68; O 0.17 -0.39 2.37; In 0.20 -2.34 -0.63; O 1.27 1.87 1.14; Ga -1.75 0.07 1.96; Ga -0.27 2.81 0.20; O -1.81 -1.71 -1.47; O -1.06 -2.68 1.10; O -0.65 2.46 -1.75; O 2.24 -2.58 0.08", "imaginary_wavenumber_cm⁻¹": 1369}, "end": {"hydrogen_is": "a hydroxyl", "hydrogen": [{"nearest_O_Å": 0.976, "next_O_Å": 1.97, "between_those_O_Å": 2.58, "nearest_O's_metals": "Ga at 2.01 Å (5 O), Ga at 2.15 Å (5 O), In at 2.20 Å (5 O)", "Bader_charge_e": 0.58}], "trapped_electrons": {"of_the_highest_filled_level": "In with 5 O has 14% (and gains 0.56 e), In with 5 O has 10% (and gains 0.31 e)", "closest_of_those_metals": "In–In at 2.83 Å, against 3.11 in the perfect film"}}, "end_over_the_start_eV": {"r²SCAN": 0.32, "HSE06": 0.31, "DD-PBE0": 0.35, "HISS": 0.62, "HSE06, relaxed": 0.33}, "barrier_eV": {"r²SCAN": 1.19, "HSE06": 1.25, "DD-PBE0": 1.27, "HISS": 1.52, "HSE06, relaxed": 1.29}, "barrier's_range_across_methods": {"eV": 0.33, "percent_of_their_mean": 25}, "zero-point_change_eV": -0.07, "rates": {"100 °C": {"prefactor_THz": 640.0, "log10_of_the_rate_per_second": {"r²SCAN": -1.3, "HSE06": -2.0, "DD-PBE0": -2.4, "HISS": -5.7, "HSE06, relaxed": -2.7}, "range_in_decades": 4.4, "H's_rate_over_D's": 4.3}, "250 °C": {"prefactor_THz": 180.0, "log10_of_the_rate_per_second": {"r²SCAN": 2.8, "HSE06": 2.2, "DD-PBE0": 2.0, "HISS": -0.4, "HSE06, relaxed": 1.8}, "range_in_decades": 3.1, "H's_rate_over_D's": 2.1}, "400 °C": {"prefactor_THz": 120.0, "log10_of_the_rate_per_second": {"r²SCAN": 5.2, "HSE06": 4.7, "DD-PBE0": 4.6, "HISS": 2.7, "HSE06, relaxed": 4.4}, "range_in_decades": 2.4, "H's_rate_over_D's": 1.7}}, "notes": ["At the end, in r²SCAN, the highest filled level lies over the conduction edge or within 0.3 eV of it, so in a larger cell the band may take its electrons."]}, {"hop": "H moves among the metals", "saddles_on_the_way": 1, "H_moves_Å": [4.13], "film's_change": {"furthest_move": "In by 0.49 Å", "bonds_broken": "1 In–O", "bonds_made": "1 In–O"}, "saddle": {"its_unstable_mode_moves_most": "H", "hydrogen": [{"nearest_O_Å": 2.219, "its_metals": "In at 1.70 Å (4 O), In at 2.05 Å (5 O)", "Bader_charge_e": -0.35}], "atoms_within_3.5_Å_of_the_moving_H_xyz": "H 0.00 0.00 0.00; In -0.49 -1.63 -0.05; In 0.40 1.99 0.31; O -1.63 1.49 0.23; O 1.06 1.59 -1.68; O 1.45 -1.77 -1.24; O 2.12 0.99 1.23; In -1.97 0.64 2.05; O -2.31 -1.45 1.13; O 0.55 -2.51 1.56; In 1.41 -0.22 -2.71; O -0.16 1.98 2.53; In 2.57 -2.03 0.59", "imaginary_wavenumber_cm⁻¹": 308}, "end": {"hydrogen_is": "H on metal", "hydrogen": [{"nearest_O_Å": 2.37, "its_metals": "In at 1.97 Å (5 O), In at 2.00 Å (5 O), In at 2.39 Å (5 O)", "Bader_charge_e": -0.51}]}, "end_over_the_start_eV": {"r²SCAN": 1.37, "HSE06": 1.28, "DD-PBE0": 1.29, "HISS": 1.31, "HSE06, relaxed": 1.35}, "barrier_eV": {"r²SCAN": 1.97, "HSE06": 1.99, "DD-PBE0": 2.0, "HISS": 2.08, "HSE06, relaxed": 2.03}, "barrier's_range_across_methods": {"eV": 0.11, "percent_of_their_mean": 5}, "zero-point_change_eV": 0.0, "rates": {"100 °C": {"prefactor_THz": 27.0, "log10_of_the_rate_per_second": {"r²SCAN": -13.2, "HSE06": -13.5, "DD-PBE0": -13.6, "HISS": -14.6, "HSE06, relaxed": -14.0}, "range_in_decades": 1.5, "H's_rate_over_D's": 1.2}, "250 °C": {"prefactor_THz": 33.0, "log10_of_the_rate_per_second": {"r²SCAN": -5.4, "HSE06": -5.7, "DD-PBE0": -5.7, "HISS": -6.5, "HSE06, relaxed": -6.0}, "range_in_decades": 1.0, "H's_rate_over_D's": 1.2}, "400 °C": {"prefactor_THz": 38.0, "log10_of_the_rate_per_second": {"r²SCAN": -1.2, "HSE06": -1.3, "DD-PBE0": -1.4, "HISS": -2.0, "HSE06, relaxed": -1.6}, "range_in_decades": 0.8, "H's_rate_over_D's": 1.2}}}]}], "note_on_the_runs": "A run of rough relaxations has up to four, with the time of all and the steps of the longest.", "run_times": ["rough r²SCAN relaxations of a search, in our DFT code, 9 runs (180 atoms): 252 to 488 s each on 8 vCPUs (AMD EPYC, Intel Xeon).", "rough r²SCAN bands, with their saddles and descents, in our DFT code, 28 runs (180 atoms): 127 to 2,412 s each on 8 vCPUs (AMD EPYC, Intel Xeon).", "r²SCAN saddle search and single point, in our DFT code, 4 runs (180 atoms): 283 to 626 s each on 8 vCPUs (AMD EPYC, Intel Xeon).", "single points in HSE06, DD-PBE0, HISS, with the search for lower states, in our DFT code, 6 runs (180 atoms): 45 to 106 s each on one H100.", "HSE06 saddle search and single point, in our DFT code, 3 runs (180 atoms): 36 to 47 s each on one H100.", "r²SCAN relaxation and single point, in our DFT code, 3 runs (180 atoms): 264 to 627 s each on 8 vCPUs (AMD EPYC, Intel Xeon).", "HSE06 relaxation and single point, in our DFT code, 3 runs (180 atoms): 24 to 28 s each on one H100.", "the whole cell's rough r²SCAN force constants, by finite differences, in our DFT code, 4 runs (180 atoms): 220 to 271 s each on one H100."]}